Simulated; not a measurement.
{"formula": "LiRaBS3", "space_group": "P2_1/c", "property": "Bader charges", "method": {"name": "r²SCAN, with Bader's analysis of the density", "program": "our DFT code", "known_error": "In our tests on over 100 crystals, our DFT code's and VASP's mean charges of an element differed by 0.01 e in the median, and by about 0.3 e at most, in perchlorates, where our DFT code's match a calculation with all the electrons."}, "notes": ["Sites are numbered by element in the order of the structure's list, and are given only where an element's atoms differ by 0.05 e or more.", "A Bader charge is not an oxidation state: in a salt it's usually smaller, and in an alloy it also counts how the atoms share the space.", "Our own script averages the atoms' charges, and gives any maximum of the density on a bond between two like atoms of a non-metal or metalloid to those atoms.", "The values leave out spin–orbit coupling.", "The remaining notes are on the crystal's structure and ground state.", "Nearly all the compounds of Ra from which the hull is built are copies of like elements' compounds, so a missing competing phase is likelier than usual.", "The gap in r²SCAN is typically 20 to 30% too narrow, by our tests."], "values": {"mean_charges_e": {"Li": 0.89, "Ra": 1.58, "B": 1.75, "S": -1.41}, "charges_of_unlike_sites_e": {"S1": -1.43, "S2": -1.41, "S3": -1.37}, "mean_basin_volumes_Å3": {"Li": 3.7, "Ra": 30.6, "B": 4.4, "S": 32.5}}, "structure": {"cell": {"a": 7.733, "b": 8.809, "c": 8.923, "beta": 116.28}, "sites": [["Li", "4e", 0.1117, 0.0756, 0.2048], ["Ra", "4e", 0.3129, 0.6323, 0.1886], ["B", "4e", 0.2245, 0.1599, 0.9194], ["S", "4e", 0.0132, 0.1562, 0.7145], ["S", "4e", 0.2791, 0.5123, 0.5449], ["S", "4e", 0.3763, 0.1724, 0.4851]], "relaxed_in": "r²SCAN", "starting_structure": "a guess, made by putting other elements into another crystal's structure, with its cell estimated from like compounds, by learned potentials and a fit to DFT's volumes"}, "ground_state": {"method": "r²SCAN", "program": "our DFT code", "energy_above_hull_meV_per_atom": 0, "magnetic_order": "none"}, "run_times": {"this_property": ["Our DFT code, r²SCAN single point with Bader charges (24 atoms, 90 k-points): 28 s on 16 vCPUs (Intel Xeon)."]}}